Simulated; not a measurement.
{"property": "energy of a planar fault in a random alloy", "host": "Al", "host_structure": "fcc", "alloy": "Al(1−x)Ge(x) at x = 0.083", "fault": "midpoint of the slip by 1/6[1 1 -2] on (1 1 1)", "series": ["The midpoint of the slip by 1/6[1 1 -2] on (1 1 1) in fcc Al(1−x)Ge(x)", "The midpoint of the slip by 1/6[1 1 -2] on (1 1 1) in fcc Al with a guest on a twelfth of the sites of Al"], "definition": "The energy is the excess over the same cell before it slips, for each unit of area. The midpoint lies at or near the top of the slip's barrier. It's the mean over six planes, each slipped in turn, with no atoms changing places, and so with no segregation. The alloy is taken as random, in the host's structure, and needn't be stable so.", "method": "r²SCAN, with plane waves and PAW, in a leaning periodic cell of 72 atoms with no vacuum, and one fault in its 14 Å. The cell is a special quasirandom one of our own making, with as many guests in each plane, annealed so that their pairs, and the changes in those on slipping, are near a random alloy's. Its volume and atoms were relaxed. After each slip the atoms and the cell's height relaxed again, with each atomic plane's centre held sideways. The plane waves faded out smoothly about a cutoff of 360 eV, with Gaussian smearing of 0.2 eV, and energies are taken to zero width. It was relaxed on 4×4×3 k-points, and its energy is on 9×9×6. The DFT code's search for lower electronic states ran on each final structure, on the coarser mesh, and included magnetic ones. PBEsol and RPBE repeated every slip as single points on r²SCAN's structures, at 300 and 300 eV. The structures were scaled by 1.005 for PBEsol and 1.018 for RPBE, which brings the pure host to that functional's own volume. There is no spin–orbit coupling, and no vibration or temperature. r²SCAN took 3 such cells, from different seeds, and the energy is their mean. The other methods took the first alone, and add r²SCAN's change from that to the mean. The details below are the first's.", "known_errors": "The energy of slip hasn't been checked against measurements. Denser k-meshes moved three metallic alloys' energies by about 2 mJ/m² or less, which is up to a third of a small one. Six pure metals in this short cell were within 3 mJ/m² of their own records, which is 16% for Ag. Dilute cells from different seeds can be alike, and then understate the error. ", "fault_energy_mJ_per_m2": {"r2SCAN": 163, "PBEsol": 128, "RPBE": 114}, "agreement": "The methods agree on the sign. They span 49, or 36% of their mean size.", "by_cell_r2SCAN_mJ_per_m2": [164, 164, 162], "by_slip_mJ_per_m2": {"r2SCAN": [169, 159, 171, 157, 159, 169], "PBEsol": [132, 126, 133, 125, 125, 132], "RPBE": [118, 114, 118, 111, 112, 117]}, "standard_deviation_of_single_slips_r2SCAN_mJ_per_m2": 6.2, "at_the_fault_r2SCAN": {"on_the_coarser_mesh_mJ_per_m2": 180, "expansion_along_the_normal_ang": 0.12, "bonds_across_a_plane": {"Al–Al": {"count": 20.2, "mean_ang": 2.786}, "Al–Ge": {"count": 3.7, "mean_ang": 2.799}, "Ge–Ge": {"count": 0.2, "mean_ang": 2.876}}}, "before_the_slip_r2SCAN": {"a_ang": 4.008, "a_over_the_host's": 1.0033, "bonds_in_the_cell": {"Al–Al": {"count": 362.0, "mean_ang": 2.831}, "Al–Ge": {"count": 68.0, "mean_ang": 2.849}, "Ge–Ge": {"count": 2.0, "mean_ang": 2.911}}, "mean_bader_charges_e": {"Al": 0.11, "Ge": -1.2}, "cell_ang": [[8.503, -4.909, 0.0], [0.0, 9.818, 0.0], [0.0, 0.0, 13.885]], "atoms_ang": ["Al 1.415 0.817 1.160", "Al 2.824 3.271 1.157", "Al 4.240 0.842 1.163", "Al 5.670 3.274 1.154", "Al 7.095 0.841 1.162", "Al 0.012 8.183 1.157", "Al 1.422 5.721 1.158", "Al 2.834 -1.636 1.161", "Al 4.241 5.702 1.147", "Ge 5.664 -1.632 1.151", "Al 7.098 -4.115 1.149", "Al 0.004 3.272 1.159", "Al 2.824 1.624 3.453", "Al 4.250 4.064 3.461", "Al 5.680 1.613 3.449", "Al 7.086 4.054 3.473", "Al 0.012 6.535 3.466", "Al 1.406 -0.823 3.473", "Al 2.829 6.551 3.471", "Al 4.239 -0.804 3.491", "Ge 5.674 -3.302 3.533", "Al 7.104 -0.813 3.483", "Al 0.004 1.636 3.471", "Al 1.432 4.087 3.474", "Al -0.008 0.007 5.782", "Al 1.418 2.454 5.781", "Al 2.815 -0.018 5.780", "Ge 4.276 2.417 5.780", "Al 5.674 -0.040 5.766", "Al 7.102 2.454 5.766", "Al 0.021 4.900 5.771", "Al 1.411 7.361 5.789", "Al 2.845 4.919 5.785", "Al 4.236 -2.451 5.813", "Al 5.677 4.903 5.810", "Al 7.105 -2.449 5.818", "Al 1.419 0.819 8.081", "Al 2.835 3.280 8.100", "Al 4.241 0.805 8.097", "Al 5.658 3.292 8.121", "Ge 7.076 0.821 8.072", "Al 0.001 8.200 8.098", "Al 1.427 5.733 8.098", "Al 2.829 -1.632 8.102", "Al 4.251 5.727 8.101", "Al 5.665 -1.657 8.098", "Al 7.086 -4.091 8.107", "Al 0.020 3.259 8.105", "Ge 2.840 1.632 10.440", "Al 4.252 4.118 10.421", "Al 5.674 1.663 10.401", "Al 7.083 4.095 10.412", "Al -0.007 6.550 10.430", "Al 1.411 -0.830 10.415", "Al 2.830 6.548 10.412", "Al 4.255 -0.834 10.384", "Al 5.669 -3.269 10.413", "Al 7.089 -0.821 10.401", "Al -0.006 1.632 10.414", "Al 1.400 4.109 10.408", "Al 0.009 0.008 12.725", "Al 1.406 2.462 12.742", "Al 2.821 -0.014 12.751", "Al 4.247 2.503 12.747", "Ge 5.644 0.064 12.668", "Al 7.097 2.493 12.730", "Al -0.005 4.910 12.734", "Al 1.415 7.357 12.729", "Al 2.819 4.911 12.725", "Al 4.238 -2.465 12.707", "Al 5.674 4.927 12.727", "Al 7.089 -2.457 12.708"]}, "run_times": ["r²SCAN relaxation of the perfect crystal, in the DFT code (1 atoms): 9 s on 8 vCPUs (AMD EPYC).", "r²SCAN relaxation and single point of the perfect alloy, in the DFT code, 3 runs (72 atoms): 258 to 449 s each on 16 vCPUs (AMD EPYC).", "r²SCAN relaxation and single point of the alloy, slipped on one plane, in the DFT code, 18 runs (72 atoms): 218 to 462 s each on 16 vCPUs (AMD EPYC).", "PBEsol search for the perfect crystal's volume, in the DFT code (1 atoms): 4 s on 8 vCPUs (AMD EPYC).", "PBEsol single points on r²SCAN's structures, in the DFT code, 7 runs (72 atoms): 99 to 113 s each on 16 vCPUs (AMD EPYC).", "RPBE search for the perfect crystal's volume, in the DFT code (1 atoms): 5 s on 8 vCPUs (AMD EPYC).", "RPBE single points on r²SCAN's structures, in the DFT code, 7 runs (72 atoms): 99 to 135 s each on 16 vCPUs (AMD EPYC)."]}